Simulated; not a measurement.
{"material": "Pm-3m LaSn₃(110) on R3m MoS₂(0001)", "family": "metals on semiconductors and insulators", "design": {"substrate": "MoS2 R3m", "film": "LaSn3", "fit": 1}, "method": "One abrupt interface between two stoichiometric slabs in vacuum, at 0 K, with the film strained to the substrate. Indices are on the axes of each space group's standard setting. Each crystal was relaxed beforehand in r²SCAN+rVV10 in VASP. The learned potential PET-MAD ranked its faces and endings, and with D3 chose the arrangement, and but for magnetic metals and some other magnets set the film's thinning and inner displacements and each slab's far face, which DFT holds as they are. r²SCAN+rVV10 in our DFT code (PAW, 480 eV, dipole correction) relaxed up to 6 Å on each side of the interface, and the same atoms of each slab alone, for up to three pairs of endings. The values are those of the pair with the highest work of separation less the cost of its two cuts, which is the potential's less what the bare slabs gain in DFT. Band edges are those of the unstrained bulk crystals in HSE06, plus any spin–orbit shift from r²SCAN in VASP, lined up by the atoms' potentials in each slab's middle, and followed to the interface along any field there.", "check_against_measurements": {"summary": "The barriers were compared with published measurements on 249 pairs, whatever face was measured and with a pair's two barriers related by its measured gap, and were 0.45 eV off for electrons and 0.53 for holes (root mean square), with the largest misses on wide gaps. Their differences between two substrates under one metal beat predicting none, though for electrons only narrowly without the gaps of over 5 eV, but those between two metals on one substrate didn't: they were 0.44 eV off against 0.38, though 70% of those measured at 0.2 eV or more had the right sign. The works were compared with those of 62 pairs, mostly from liquid drops on ceramics or glass and then raised by 28% (the median by which the solid metals' calculated surface energies exceed their liquids' measured surface tensions), and were 0.76 J/m² too high on average, most of all on nitrides, SiC and diamond, and their differences were worse than predicting none (1.04 against 0.54 J/m²). The dipole is unchecked. Where two metals' barriers were calculated to differ by 0.65 eV or more, the measured difference was typically a third of that, so a ranking of metals is the calculation's, and may not hold in real contacts. The 25 electron barriers that were calculated at 0.6 eV or less, with 1.5 eV or more for holes, were 0.5 eV too low on average. About a fifth of the library was added after this comparison: most of its magnets, ordered alloys and semimetals, every crystal of over 24 atoms, and those with Pr, Nd or a noble gas. Eleven electron barriers with those metals, seven of them Cr's, were then 0.77 eV off, or 0.43 without Cr on BN, which was 2.2 eV too low. Three more were stopped unfinished.", "properties": {"electron barrier": {"bar": "missed, with an error in a change of substrate of 0.63 eV, against a bar of 0.40 and 1.31 for predicting no change", "least_change_taken_as_resolved": "0.65 eV"}, "hole barrier": {"bar": "missed, with an error in a change of substrate of 0.80 eV, against a bar of 0.40 and 1.71 for predicting no change", "least_change_taken_as_resolved": "0.8 eV"}}, "failed": {"a barrier's change between two metals on one substrate": "an error of 0.44 eV, against a bar of 0.40 and 0.38 for predicting no change", "work of separation": "an error in a change of 1.04 J/m², against a bar of 0.45 and 0.54 for predicting no change"}}, "known_limit": "Against measurements of liquid metals on crystals with a gap, this method's works of separation did worse than predicting no change. They are those of ideal, clean faces, and can be many times the measured ones, above all on diamond, SiC and nitrides. Our DFT code often warns that a k-mesh, which is shifted off Γ, lacks the crystal's symmetry. For 107 bulk crystals with that warning, the HSE06 gaps were within 0.1 eV of VASP's. Its effect on the slabs is untested.", "warnings": ["Nothing tests how far the two crystals would react in time, or whether this interface could be grown. Other faces, endings or oxygen contents can give very different values."], "substrate": {"formula": "MoS2", "space_group": "R3m", "lattice_lengths_A": [3.178, 3.178, 18.608], "face": "(0001)", "cells_in_the_ending": 1, "outer_planes_before_relaxing": "S, Mo at 1.6 Å", "on_the_relaxed_bare_face": "each element's outermost atom lies at a depth of 0.0 Å for S and 1.6 Å for Mo", "hse06_gap_eV": 1.41, "r2scan_rvv10_gap_without_spin_orbit_coupling_eV": 1.02, "spin_orbit_coupling_included": true, "bare_ionisation_energy_eV": 5.74, "bare_electron_affinity_eV": 4.33}, "film": {"formula": "LaSn3", "space_group": "Pm-3m", "lattice_lengths_A": [4.781, 4.781, 4.781], "face": "(110)", "cells_in_the_ending": 1, "outer_planes_before_relaxing": "LaSn, Sn₂ at 1.7 Å", "on_the_relaxed_bare_face": "each element's outermost atom lies at a depth of 0.0 Å for Sn and 0.4 Å for La", "note": "The lattice lengths are the unstrained crystal's, and the bare levels the strained film's.", "bare_work_function_eV": 3.31}, "fit": "3 cells of LaSn₃(110) on 11 of MoS₂(0001), with [1-11] along [41-50], in 96.2 Å² and 180 atoms; the film is strained by +2.8% and −3.6% in the plane and +1.0% along its normal", "values": {"electron_barrier_eV": 0.37, "hole_barrier_eV": 1.04, "work_of_separation_J_per_m2": 0.73, "shortest_distance_across_A": 3.0, "interface_dipole_eV": -1.39}, "standard_errors": {}, "definitions": {"electron_barrier_eV": "The substrate's conduction edge less the Fermi level.", "hole_barrier_eV": "The Fermi level less the substrate's valence edge.", "work_of_separation_J_per_m2": "The energy to part the interface into two relaxed slabs, with the film still strained.", "shortest_distance_across_A": "The shortest distance between an atom of the substrate and one of the film.", "interface_dipole_eV": "How far joining raises the film's levels against the substrate's, from where a common vacuum level puts them."}, "search": ["the learned potential PET-MAD, with D3's dispersion, relaxed 32 placings of 3 pairs of endings, and has a work of separation of 0.85 J/m² for this one", "MoS₂ ends, before relaxing and in one cell of its face, in S, Mo at 1.6 Å", "LaSn₃ ends, before relaxing and in one cell of its face, in LaSn, Sn₂ at 1.7 Å"], "other_endings": ["in the same DFT with LaSn₃ ending in Sn₂, LaSn at 1.7 Å, which ranks 0.35 J/m² behind: electron barrier 0.38 eV, hole barrier 1.03 eV, dipole −0.47 eV and work of separation 0.38 J/m², with a bare work function of 4.24 eV for LaSn₃ and Sn–S nearest across (its joined cell's furthest atom, of Sn, moved 0.35 Å)", "in the same DFT with LaSn₃ ending in Sn, LaSn at 1.7 Å (the cut goes through a plane of Sn₂, and leaves it partly filled, with Sn), which ranks 0.40 J/m² behind: electron barrier 0.35 eV, hole barrier 1.06 eV, dipole −0.59 eV and work of separation 0.35 J/m², with a bare work function of 4.09 eV for LaSn₃ and Sn–S nearest across (its joined cell's furthest atom, of Sn, moved 0.61 Å)"], "bonding": "shortest distance across 3.00 Å (La–S, the film's atom first); contacts within 1.17 times their covalent radii and 0.7 Å of both atoms' shortest: La–S 9.4 per nm² at 3.00–3.56 Å", "structure": {"cell_A": [[-1.589, 8.256, 0.0], [-11.121, -2.752, 0.0], [0.0, 0.0, 50.4]], "symbols": "S Mo S S Mo S S Mo S S Mo S S Mo S S Mo S S Mo S S Mo S S Mo S S Mo S S Mo S S Mo S S Mo S S Mo S S Mo S S Mo S S Mo S S Mo S S Mo S S Mo S S Mo S S Mo S S Mo S S Mo S S Mo S S Mo S S Mo S S Mo S S Mo S S Mo S S Mo S S Mo S S Mo S S Mo S S Mo S S Mo S S Mo S S Mo S S Mo S S Mo S S Mo S S Mo S S Mo S S Mo S Sn Sn La Sn Sn Sn La Sn Sn Sn La Sn Sn Sn La Sn Sn Sn La Sn Sn Sn La Sn Sn Sn La Sn Sn Sn La Sn Sn Sn La Sn Sn Sn La Sn Sn Sn La Sn Sn Sn La Sn", "substrate_atoms": 132, "positions_from_the_learned_potential_A": [[-7.95, 0.93, 7.3], [-7.95, 2.76, 8.85], [-7.95, 0.93, 10.41], [-9.53, -0.0, 13.44], [-9.53, 1.83, 15.0], [-9.53, 0.0, 16.55], [-9.53, 1.83, 19.64], [-7.94, 0.92, 21.2], [-9.53, 1.83, 22.75], [-7.95, 0.9, 25.74], [-7.95, 2.73, 27.31], [-7.95, 0.9, 28.85], [-9.53, 3.68, 7.3], [-9.54, 5.51, 8.85], [-9.53, 3.68, 10.41], [-11.12, 2.75, 13.44], [-11.12, 4.59, 15.0], [-11.12, 2.75, 16.55], [-11.12, 4.59, 19.64], [-9.53, 3.67, 21.2], [-11.12, 4.59, 22.75], [-9.54, 3.67, 25.76], [-9.54, 5.5, 27.32], [-9.52, 3.67, 28.88], [-4.77, 0.93, 7.3], [-4.77, 2.76, 8.85], [-4.77, 0.93, 10.41], [-6.36, 0.0, 13.44], [-6.36, 1.83, 15.0], [-6.36, 0.0, 16.55], [-6.36, 1.83, 19.64], [-4.77, 0.92, 21.2], [-6.36, 1.83, 22.75], [-4.75, 0.9, 25.76], [-4.75, 2.72, 27.34], [-4.77, 0.89, 28.88], [-6.36, 3.68, 7.3], [-6.36, 5.51, 8.85], [-6.36, 3.68, 10.41], [-7.94, 2.75, 13.44], [-7.94, 4.59, 15.0], [-7.94, 2.75, 16.55], [-7.94, 4.59, 19.64], [-6.36, 3.67, 21.2], [-7.94, 4.59, 22.75], [-6.35, 3.64, 25.76], [-6.36, 5.48, 27.29], [-6.37, 3.65, 28.86], [-7.95, 6.43, 7.3], [-6.36, 0.01, 8.85], [-7.95, 6.43, 10.41], [-9.53, 5.5, 13.44], [-7.94, -0.92, 15.0], [-9.53, 5.5, 16.55], [-7.94, -0.92, 19.64], [-7.94, 6.42, 21.2], [-7.94, -0.92, 22.75], [-7.95, 6.41, 25.75], [-6.35, -0.0, 27.31], [-7.92, 6.42, 28.87], [-1.59, 0.93, 7.3], [-1.59, 2.76, 8.85], [-1.59, 0.93, 10.41], [-3.18, 0.0, 13.44], [-3.18, 1.83, 15.0], [-3.18, 0.0, 16.55], [-3.18, 1.83, 19.64], [-1.59, 0.92, 21.2], [-3.18, 1.83, 22.75], [-1.59, 0.9, 25.78], [-1.6, 2.75, 27.34], [-1.59, 0.89, 28.89], [-3.18, 3.68, 7.3], [-3.18, 5.51, 8.85], [-3.18, 3.68, 10.41], [-4.77, 2.75, 13.44], [-4.77, 4.59, 15.0], [-4.77, 2.75, 16.55], [-4.77, 4.59, 19.64], [-3.18, 3.67, 21.2], [-4.77, 4.59, 22.75], [-3.17, 3.65, 25.78], [-3.17, 5.48, 27.35], [-3.18, 3.65, 28.96], [-4.77, 6.43, 7.3], [-3.18, 0.01, 8.85], [-4.77, 6.43, 10.41], [-6.36, 5.5, 13.44], [-4.77, -0.92, 15.0], [-6.36, 5.5, 16.55], [-4.77, -0.92, 19.64], [-4.77, 6.42, 21.2], [-4.77, -0.92, 22.75], [-4.76, 6.39, 25.76], [-3.19, -0.03, 27.33], [-4.79, 6.37, 28.88], [-9.53, -1.83, 7.3], [-9.54, 0.01, 8.85], [-9.53, -1.82, 10.41], [-0.0, 0.0, 13.44], [-11.12, -0.92, 15.0], [-11.12, -2.75, 16.55], [-11.12, -0.92, 19.64], [-9.53, -1.83, 21.2], [-11.12, -0.92, 22.75], [-9.54, -1.86, 25.76], [-9.53, -0.02, 27.31], [-9.55, -1.83, 28.91], [-11.12, 0.93, 7.3], [-11.12, 2.76, 8.85], [-11.12, 0.93, 10.41], [-1.59, 2.75, 13.44], [-1.59, 4.59, 15.0], [-1.59, 2.75, 16.55], [-1.59, 4.59, 19.64], [-11.12, 0.92, 21.2], [-1.59, 4.59, 22.75], [-11.14, 0.91, 25.77], [-11.13, 2.76, 27.33], [-11.09, 0.92, 28.87], [-1.59, 6.43, 7.3], [-0.0, 0.01, 8.85], [-1.59, 6.43, 10.41], [-3.18, 5.5, 13.44], [-3.18, 7.34, 15.0], [-3.18, 5.5, 16.55], [-3.18, 7.34, 19.64], [-1.59, 6.42, 21.2], [-3.18, 7.34, 22.75], [-1.6, 6.4, 25.77], [-1.59, 8.22, 27.34], [-1.59, 6.41, 28.9], [-6.78, 6.55, 43.1], [-3.65, 2.05, 43.09], [-3.89, 7.51, 41.54], [-5.22, 4.3, 41.59], [-3.77, 1.73, 39.83], [-6.65, 6.86, 39.83], [-5.21, 4.3, 38.19], [-3.89, 7.51, 38.19], [-6.67, 6.82, 36.49], [-3.75, 1.77, 36.49], [-3.9, 7.51, 34.98], [-5.23, 4.3, 34.84], [-3.8, 1.67, 33.05], [-6.62, 6.94, 33.02], [-5.17, 4.35, 31.55], [-3.78, 7.51, 31.62], [-9.43, 0.13, 43.1], [-7.89, 3.89, 43.09], [-6.54, 1.09, 41.54], [-9.45, 6.13, 41.59], [-8.01, 3.57, 39.83], [-9.29, 0.44, 39.83], [-9.45, 6.13, 38.19], [-6.53, 1.09, 38.19], [-9.31, 0.4, 36.49], [-7.99, 3.61, 36.49], [-6.54, 1.08, 34.96], [-9.42, 6.14, 34.81], [-8.02, 3.46, 33.03], [-9.28, 0.45, 33.0], [-9.43, 6.02, 31.46], [-6.5, 1.11, 31.54], [-2.54, 4.72, 43.1], [-10.53, -2.53, 43.09], [-10.77, 2.92, 41.54], [-0.98, 2.46, 41.59], [-12.24, 5.4, 39.83], [-2.41, 5.03, 39.83], [-0.97, 2.46, 38.19], [-10.77, 2.92, 38.19], [-2.43, 4.98, 36.49], [-12.23, 5.44, 36.49], [-10.75, 2.93, 34.98], [-0.97, 2.47, 34.81], [-12.27, 5.41, 33.08], [-2.39, 5.07, 33.14], [-1.05, 2.51, 31.44], [-10.86, 2.91, 31.64]], "relaxed_positions_A": [[-7.95, 0.93, 7.3], [-7.95, 2.76, 8.85], [-7.95, 0.93, 10.41], [-9.53, 0.0, 13.44], [-9.53, 1.83, 15.0], [-9.53, 0.0, 16.55], [-9.53, 1.83, 19.64], [-7.94, 0.92, 21.2], [-9.53, 1.83, 22.75], [-7.94, 0.91, 25.76], [-7.95, 2.74, 27.33], [-7.94, 0.91, 28.88], [-9.53, 3.68, 7.3], [-9.54, 5.51, 8.85], [-9.53, 3.68, 10.41], [-11.12, 2.75, 13.44], [-11.12, 4.59, 15.0], [-11.12, 2.75, 16.55], [-11.12, 4.59, 19.64], [-9.53, 3.67, 21.2], [-11.12, 4.59, 22.75], [-9.54, 3.67, 25.78], [-9.53, 5.5, 27.34], [-9.52, 3.67, 28.91], [-4.77, 0.93, 7.3], [-4.77, 2.76, 8.85], [-4.77, 0.93, 10.41], [-6.36, 0.0, 13.44], [-6.36, 1.83, 15.0], [-6.36, 0.0, 16.55], [-6.36, 1.83, 19.64], [-4.77, 0.92, 21.2], [-6.36, 1.83, 22.75], [-4.75, 0.91, 25.79], [-4.75, 2.73, 27.36], [-4.78, 0.9, 28.92], [-6.36, 3.68, 7.3], [-6.36, 5.51, 8.85], [-6.36, 3.68, 10.41], [-7.94, 2.75, 13.44], [-7.94, 4.59, 15.0], [-7.94, 2.75, 16.55], [-7.94, 4.59, 19.64], [-6.36, 3.67, 21.2], [-7.94, 4.59, 22.75], [-6.34, 3.64, 25.79], [-6.36, 5.49, 27.31], [-6.38, 3.66, 28.9], [-7.95, 6.43, 7.3], [-6.36, 0.01, 8.85], [-7.95, 6.43, 10.41], [-9.53, 5.5, 13.44], [-7.94, -0.92, 15.0], [-9.53, 5.5, 16.55], [-7.94, -0.92, 19.64], [-7.94, 6.42, 21.2], [-7.94, -0.92, 22.75], [-7.95, 6.42, 25.78], [-6.36, 0.01, 27.33], [-7.93, 6.43, 28.9], [-1.59, 0.93, 7.3], [-1.59, 2.76, 8.85], [-1.59, 0.93, 10.41], [-3.18, 0.0, 13.44], [-3.18, 1.83, 15.0], [-3.18, 0.0, 16.55], [-3.18, 1.83, 19.64], [-1.59, 0.92, 21.2], [-3.18, 1.83, 22.75], [-1.58, 0.91, 25.81], [-1.59, 2.75, 27.35], [-1.58, 0.9, 28.92], [-3.18, 3.68, 7.3], [-3.18, 5.51, 8.85], [-3.18, 3.68, 10.41], [-4.77, 2.75, 13.44], [-4.77, 4.59, 15.0], [-4.77, 2.75, 16.55], [-4.77, 4.59, 19.64], [-3.18, 3.67, 21.2], [-4.77, 4.59, 22.75], [-3.17, 3.66, 25.81], [-3.17, 5.49, 27.37], [-3.18, 3.66, 28.99], [-4.77, 6.43, 7.3], [-3.18, 0.01, 8.85], [-4.77, 6.43, 10.41], [-6.36, 5.5, 13.44], [-4.77, -0.92, 15.0], [-6.36, 5.5, 16.55], [-4.77, -0.92, 19.64], [-4.77, 6.42, 21.2], [-4.77, -0.92, 22.75], [-4.75, 6.41, 25.79], [-3.18, -0.02, 27.36], [-4.78, 6.39, 28.91], [-9.53, -1.83, 7.3], [-9.54, 0.01, 8.85], [-9.53, -1.82, 10.41], [0.0, 0.0, 13.44], [-11.12, -0.92, 15.0], [-11.12, -2.75, 16.55], [-11.12, -0.92, 19.64], [-9.53, -1.83, 21.2], [-11.12, -0.92, 22.75], [-9.54, -1.85, 25.79], [-9.52, -0.01, 27.32], [-9.53, -1.82, 28.94], [-11.12, 0.93, 7.3], [-11.12, 2.76, 8.85], [-11.12, 0.93, 10.41], [-1.59, 2.75, 13.44], [-1.59, 4.59, 15.0], [-1.59, 2.75, 16.55], [-1.59, 4.59, 19.64], [-11.12, 0.92, 21.2], [-1.59, 4.59, 22.75], [-11.13, 0.91, 25.79], [-11.12, 2.76, 27.35], [-11.09, 0.91, 28.91], [-1.59, 6.43, 7.3], [-0.0, 0.01, 8.85], [-1.59, 6.43, 10.41], [-3.18, 5.5, 13.44], [-3.18, 7.34, 15.0], [-3.18, 5.5, 16.55], [-3.18, 7.34, 19.64], [-1.59, 6.42, 21.2], [-3.18, 7.34, 22.75], [-1.59, 6.42, 25.8], [-1.58, 8.24, 27.36], [-1.58, 6.41, 28.93], [-6.78, 6.55, 43.16], [-3.65, 2.05, 43.15], [-3.89, 7.51, 41.6], [-5.22, 4.3, 41.65], [-3.77, 1.74, 39.89], [-6.65, 6.86, 39.89], [-5.21, 4.3, 38.25], [-3.89, 7.51, 38.25], [-6.67, 6.82, 36.54], [-3.76, 1.77, 36.54], [-3.9, 7.51, 35.03], [-5.24, 4.29, 34.89], [-3.79, 1.66, 33.12], [-6.62, 6.91, 33.08], [-5.17, 4.29, 31.57], [-3.81, 7.51, 31.66], [-9.43, 0.13, 43.16], [-7.89, 3.89, 43.15], [-6.54, 1.09, 41.6], [-9.46, 6.13, 41.65], [-8.01, 3.57, 39.89], [-9.3, 0.44, 39.89], [-9.45, 6.13, 38.25], [-6.54, 1.09, 38.25], [-9.32, 0.4, 36.54], [-7.99, 3.61, 36.54], [-6.55, 1.08, 34.98], [-9.44, 6.14, 34.87], [-8.04, 3.46, 33.04], [-9.29, 0.49, 33.03], [-9.45, 6.07, 31.53], [-6.49, 1.07, 31.56], [-2.55, 4.72, 43.16], [-10.54, -2.53, 43.15], [-10.78, 2.93, 41.6], [-0.98, 2.47, 41.65], [-12.25, 5.4, 39.89], [-2.41, 5.03, 39.89], [-0.98, 2.46, 38.25], [-10.77, 2.92, 38.25], [-2.43, 4.99, 36.54], [-12.23, 5.44, 36.54], [-10.75, 2.93, 35.01], [-0.96, 2.47, 34.88], [-12.28, 5.41, 33.14], [-2.4, 5.09, 33.17], [-1.05, 2.52, 31.51], [-10.89, 2.94, 31.63]], "largest_force_eV_per_A": 0.038}, "run_times": ["structure search with the learned potential PET-MAD and D3 (180 atoms): 195 s on 16 vCPUs (AMD EPYC).", "r²SCAN+rVV10 potentials and edges of a bulk crystal in our DFT code (3 atoms): 9 s on 16 vCPUs (AMD EPYC).", "HSE06 band edges of a bulk crystal in our DFT code (3 atoms): 17 s on 16 vCPUs (AMD EPYC).", "r²SCAN+rVV10 relaxation of a slab in our DFT code, 7 runs (48 to 180 atoms): 41 to 559 s each on 16 vCPUs (Intel Xeon).", "r²SCAN+rVV10 single point of a slab in our DFT code, 3 runs (180 atoms): 202 to 328 s each on 60 vCPUs (AMD EPYC, Intel Xeon).", "r²SCAN+rVV10 single point of a slab in our DFT code, 4 runs (48 to 132 atoms): 69 to 289 s each on 16 vCPUs (Intel Xeon)."]}